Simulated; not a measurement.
{"formula": "La8Sn3Sb3", "space_group": "C2", "property": "Bader charges", "method": {"name": "r²SCAN+rVV10, with Bader's analysis of the density", "program": "our DFT code", "known_error": "In our tests on over 100 crystals, our DFT code's and VASP's mean charges of an element differed by 0.01 e in the median, and by about 0.3 e at most, in perchlorates, where our DFT code's match a calculation with all the electrons."}, "notes": ["A Bader charge is not an oxidation state: in a salt it's usually smaller, and in an alloy it also counts how the atoms share the space.", "Our own script averages the atoms' charges, and gives any maximum of the density on a bond between two like atoms of a non-metal or metalloid to those atoms.", "Electrons between the atoms, as in an electride, count as an atom's unless the density has a maximum there.", "The values leave out spin–orbit coupling."], "caution": "The crystal's structure or ground state is in some doubt; see the notes after the results.", "values": {"mean_charges_e": {"La": 1.33, "Sn": -1.83, "Sb": -1.73}, "mean_basin_volumes_Å3": {"La": 26.0, "Sn": 42.5, "Sb": 42.1}}, "structure": {"cell": {"a": 13.771, "b": 9.737, "c": 9.725, "beta": 134.95}, "sites": [["La", "4c", 0.0696, 0, 0.7502], ["La", "4c", 0.0714, 0.3582, 0.8912], ["La", "4c", 0.1786, 0.7497, 0.2494], ["La", "4c", 0.1789, 0.6105, 0.6092], ["Sn", "2a", 0, 0.0552, 0], ["Sn", "4c", 0.1246, 0.6793, 0.8753], ["Sb", "2b", 0, 0.3038, 0.5], ["Sb", "4c", 0.2492, 0.4297, 0.3744]], "relaxed_in": "r²SCAN+rVV10", "starting_structure": "a guess, made by putting other elements into another crystal's structure, and relaxing or resizing it with learned potentials"}, "ground_state": {"method": "r²SCAN+rVV10", "program": "our DFT code", "energy_above_hull_meV_per_atom": 1, "magnetic_order": "ferromagnetic", "kind_of_order_is_decided_in_this_method": false}, "notes_on_the_results": {"notes": ["The remaining notes are on the crystal's structure and ground state.", "The magnetic order is undecided, since the lowest states are too close to rank with confidence. DFT often gives a metal weak moments that the real one lacks, so this one's may not be real."]}, "run_times": {"this_property": ["Our DFT code, r²SCAN+rVV10 single point with Bader charges (14 atoms, 192 k-points, spin-polarised): 2.7 min on 16 vCPUs (AMD EPYC)."]}}